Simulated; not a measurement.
{"title": "Diffusion of Rh through Ti₅Si₃, as an interstitial", "series": ["Guests in Ti₅Si₃, between the sites", "Rh in silicides, between the sites"], "method": "Plane-wave PAW DFT in our DFT code, in a neutral periodic cell of the ideal crystal, of fixed size, at 0 K, with no zero-point energy or spin–orbit coupling. The learned potential PET-OMat-S 1.0 proposed starting structures, and gives none of the values. r²SCAN relaxed them with quicker settings: a 2×2×2 k-mesh, a smearing of 0.2 eV, coarser grids, larger cores for a host's late metals, and plane waves that fade out around 390 eV. r²SCAN's energies are single points at those structures, on a 5×5×5 mesh (interpolated from a coarser one) with that cutoff at 450 eV and a search for lower electronic and magnetic states, and are extrapolated from a smearing of 0.1 eV to none. PBEsol, RPBE and optB86b-vdW gave single points on the coarse mesh, with spin only where r²SCAN has moments and with those structures stretched to each one's own lattice, and take r²SCAN's correction for the mesh.", "search": "The potential found 9 forms and tried 58 paths between them. r²SCAN then made 11 relaxations, screened the saddles that could matter by single points, and made 5 climbing-image elastic bands, from bent starts. No saddle's vibrations were calculated. The search lets the guest push out a host atom that stays near, but adds no other defect to the ideal crystal. This is diffusion through the perfect lattice, while in a real film grain boundaries are often much faster.", "definitions": "The migration barrier is the highest saddle of the lowest path found on which the guest can travel without end, over the defect's lowest form. The highest saddle over the guest's own element is the solution energy plus the barrier. The guest comes from face-centred cubic Rh. A relaxation volume is by how much the defect would swell the crystal at a fixed shape (which the bulk modulus also assumes), and directions are on the conventional cell's three axes.", "known_errors": "Interstitials' barriers in compounds haven't been checked against measurements. In tests, a final mesh 1.6 times as dense moved 9 barriers by 0.01 eV on average (0.4% of their size, and 0.03 eV at most), and 21 vacancies' formation energies by 0.03 eV on average (1.4% of their size, and 0.13 eV at most). Cells of twice the size moved 14 barriers by 0.09 eV on average (3.0% of their size, and 0.39 eV at most), and 12 vacancies' formation energies by 0.07 eV on average (2.3% of their size, and 0.29 eV at most). VASP in our DFT code's place moved 7 barriers by 0.01 eV on average (0.3% of their size, and 0.02 eV at most), and 4 vacancies' formation energies by 0.01 eV on average (0.3% of their size, and 0.02 eV at most). The search can miss a lower path or form. Of 53 routes that a test searched again, twice as hard and with other potentials, 4 ended with a saddle or a resting form over 0.1 eV lower, and 2 with one that much higher, by up to 23% of the barrier. ", "doubts": ["Some of these results are doubtful; see the notes after them."], "host": {"name": "Ti₅Si₃", "structure": "Mn₅Si₃ type", "space_group": "P6_3/mcm (193)", "r²SCAN lattice constants, Å": [7.444, 7.444, 5.113], "r²SCAN bulk modulus, GPa": 148, "supercell": "144 sites, at least 12.89 Å from their images", "formation energy, eV per atom": {"r²SCAN": -0.81, "PBEsol": -0.84, "RPBE": -0.75, "optB86b-vdW": -0.78}, "r²SCAN chemical potentials, in eV from the pure elements'": {"Ti-rich": {"Ti": 0.0, "Si": -2.17}, "Si-rich": {"Ti": -1.3, "Si": 0.0}}}, "values": {"migration barrier, eV": {"r²SCAN": 0.64, "PBEsol": 0.6, "RPBE": 0.54, "optB86b-vdW": 0.57}, "solution energy, eV": {"r²SCAN": 0.26, "PBEsol": 0.32, "RPBE": 0.34, "optB86b-vdW": 0.24}, "highest saddle over the guest's own element, eV": {"r²SCAN": 0.9, "PBEsol": 0.92, "RPBE": 0.87, "optB86b-vdW": 0.81}, "directions": "That barrier is for travel along [0 0 1] or any equivalent.", "migration barrier in all three dimensions, eV": {"r²SCAN": 2.63, "PBEsol": 2.71, "RPBE": 2.44, "optB86b-vdW": 2.7}, "agreement": "r²SCAN, PBEsol, RPBE and optB86b-vdW put the migration barrier from 0.54 to 0.64 eV, a spread of 16% of r²SCAN's value."}, "rates": {"about": "Each is log₁₀ of a rate in s⁻¹, as ν exp(−E/kT) with that functional's energy. ν is 3.7 THz, the frequency in a sine-shaped well of the limiting hop's r²SCAN height, length and mass. That leaves out the entropy and the number of equivalent hops, which can add two or more decades, and an error of 0.1 eV is 0.75 decades at 400 °C.", "one interstitial's passages over the highest saddle": {"100 °C": {"r²SCAN": 3.9, "PBEsol": 4.4, "RPBE": 5.3, "optB86b-vdW": 4.9}, "400 °C": {"r²SCAN": 7.8, "PBEsol": 8.0, "RPBE": 8.5, "optB86b-vdW": 8.3}, "800 °C": {"r²SCAN": 9.6, "PBEsol": 9.7, "RPBE": 10.0, "optB86b-vdW": 9.9}}}, "the lowest form, in r²SCAN": {"form": "The guest lies off the sites, 1.86 Å from the nearest.", "guest's nearest atoms' distances, Å": {"Ti": [2.24, 2.24, 2.24], "Si": [2.9, 2.9, 2.91]}, "guest's moment, μB": 0.0, "relaxation volume, Å³": 16.2, "atoms around the guest (x y z from it, Å)": "Ti 1.12 -1.94 0.00; Ti -2.24 0.00 0.00; Ti 1.12 1.94 0.00; Si -1.45 -2.52 0.00; Si 2.90 0.00 0.00; Si -1.45 2.52 0.00; Ti -0.92 1.60 2.51; Ti -0.92 -1.60 2.51; Ti 1.85 0.00 2.51; Ti -0.92 1.60 -2.51; Ti 1.85 0.00 -2.51; Ti -0.92 -1.60 -2.51"}, "the highest saddle, in r²SCAN": {"on a hop in which": "the guest moves 1.46 Å", "guest's nearest atoms' distances, Å": {"Ti": [2.31, 2.32, 2.44, 2.48, 2.65, 2.67], "Si": [2.68]}, "guest's moment, μB": 0.0, "relaxation volume, Å³": 16.3, "atoms around the guest (x y z from it, Å)": "Ti -1.98 0.41 1.12; Ti 1.37 -1.52 1.10; Ti -0.76 -1.36 -1.88; Ti 1.17 1.98 0.92; Ti -0.72 1.95 -1.65; Ti 2.08 0.33 -1.64; Si -1.24 -2.17 0.98; Si -2.74 0.32 -1.65; Si 1.68 -2.23 -1.65; Si -1.30 2.89 0.95; Si 3.19 0.31 0.94"}, "path": {"about": "Energies here are r²SCAN's with the quicker settings, over form A, which is the lowest with the final ones. These hops can be repeated without end, and each round advances the guest by 2.56 Å along [0 0 1] on average.", "forms": {"A": {"energy, eV": 0.0, "form": "The guest lies off the sites, 1.86 Å from the nearest."}, "B": {"energy, eV": 0.39, "form": "The guest lies off the sites, 1.7 Å from the nearest."}}, "hops": [{"from": "A", "to": "B", "in which": "the guest moves 1.46 Å", "top, eV": 0.61}, {"from": "B", "to": "B", "in which": "the guest moves 0.83 Å", "top, eV": 0.48}, {"from": "B", "to": "A", "in which": "the guest moves 1.46 Å", "top, eV": 0.61}]}, "notes_on_the_results": {"doubts": ["The final run for another saddle fell 0.15 eV into another electronic or magnetic state, and the atoms weren't relaxed again."]}, "run_times": ["r²SCAN relaxation of the perfect supercell, in our DFT code (144 atoms): 132 s on 16 vCPUs (AMD EPYC).", "r²SCAN single points at the full cutoff, on the fine mesh with a search for lower electronic states, and on the coarse mesh, in our DFT code (144 atoms): 1,451 s on 32 vCPUs (AMD EPYC).", "single points in PBEsol, RPBE, optB86b-vdW, in our DFT code (144 atoms): 262 s on 8 vCPUs (AMD EPYC).", "relaxations of a reference crystal or molecule in each functional, in our DFT code, 8 runs (1 to 16 atoms): 6 to 35 s each on 8 vCPUs (AMD EPYC).", "a search for forms and paths with the learned potential PET-OMat-S 1.0, which only proposes structures (145 atoms): 841 s on 8 vCPUs (AMD EPYC).", "a stretch of the search for the lowest path, which is many r²SCAN relaxations and elastic bands, in our DFT code (145 atoms): 225 s on one H100.", "r²SCAN single points at the full cutoff, on the fine mesh with a search for lower electronic states, and on the coarse mesh, in our DFT code, 5 runs (145 atoms): 83 to 167 s each on one H100.", "single points in PBEsol, RPBE, optB86b-vdW, in our DFT code (145 atoms): 70 s on one H100."]}